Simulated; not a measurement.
{"series": "Adsorption of trimethylsilyl compounds, Me3SiX, on TiN(111), with a full layer of O in the places of the next N, and H on one O in three, beyond DFT", "what_changes": "the group X", "about": "These values are gathered from the members' own records, and the series may have further members that aren't given here. A pair of members is compared in the methods that have both. The methods disagree on it if two put it in opposite orders, each by more than any stated margin, and it's otherwise too close to tell if one is within that margin. Signs are counted likewise. A percentage is null where the mean size is within the margin. Agreement between methods doesn't show that they're right.", "quantities": [{"quantity": "adsorption energy, in eV", "methods_and_checks": ["Plane-wave PAW DFT, with one adsorbate in a periodic slab's cell. A learned potential proposed the poses, r²SCAN+rVV10 relaxed the best, and the other functionals took its lowest structure, which they relaxed again on metals and left as it was elsewhere, so another form may be lower in them. Each value is for the lowest structure found in which the adsorbate stays whole, counted from the clean slab and the free adsorbate, and is negative for binding. A member that reacted in every start, or in effect in its lowest structure, is missing. Reactions weren't searched for and no barrier was calculated, so a member with no remark on a lower product may be only metastable too. Members can also differ in their cell, as each one's coverage shows, and unlike surfaces in their slab's thickness and in how fully they're ended. The methods beyond DFT are single points on r²SCAN+rVV10's structures. The RPA takes the whole slab and PBEsol's orbitals, and rSE adds renormalised single excitations. A CCSD(T)-corrected value is RPA+rSE's on the slab, or failing that r²SCAN+rVV10's, plus CCSD(T)'s difference from it on a capped cluster."], "members": [{"member": "SiMe3Cl", "note": "1.1 per nm²; hydrogen-bonded; in r²SCAN+rVV10 its class is unchecked against measurements; in RPA its class is unchecked against measurements", "RPA": -0.5, "r²SCAN+rVV10": -0.61, "rev-vdW-DF2": -0.56, "vdW-DF2": -0.57}, {"member": "SiMe3(OMe)", "note": "1.1 per nm²; hydrogen-bonded; in r²SCAN+rVV10 its class is unchecked against measurements; in RPA its class is unchecked against measurements", "RPA": -0.76, "r²SCAN+rVV10": -0.9, "rev-vdW-DF2": -0.83, "vdW-DF2": -0.8}, {"member": "SiMe3(NMe2)", "note": "1.1 per nm²; hydrogen-bonded; in r²SCAN+rVV10 its class is unchecked against measurements; in RPA its class is unchecked against measurements", "RPA": -1.01, "r²SCAN+rVV10": -1.21, "rev-vdW-DF2": -1.12, "vdW-DF2": -1.01}], "agreement": {"margin": 0.05, "all methods": {"on_each_member's_sign": {"agree": 3, "disagree": 0}, "on_each_pair's_order": {"agree": 3, "disagree": 0}}, "r²SCAN+rVV10 against RPA": {"on_each_member's_sign": {"agree": 3, "disagree": 0}, "on_each_pair's_order": {"agree": 3, "disagree": 0}, "mean_difference": -0.15, "mean_absolute_difference_as_percent_of_the_mean_size": 19.8, "mean_absolute_difference_in_changes_between_members_as_percent_of_their_mean_size": 17.6}, "rev-vdW-DF2 against RPA": {"on_each_member's_sign": {"agree": 3, "disagree": 0}, "on_each_pair's_order": {"agree": 3, "disagree": 0}, "mean_difference": -0.08, "mean_absolute_difference_as_percent_of_the_mean_size": 10.6, "mean_absolute_difference_in_changes_between_members_as_percent_of_their_mean_size": 9.8}, "vdW-DF2 against RPA": {"on_each_member's_sign": {"agree": 3, "disagree": 0}, "on_each_pair's_order": {"agree": 3, "disagree": 0}, "mean_difference": -0.0367, "mean_absolute_difference_as_percent_of_the_mean_size": 4.8, "mean_absolute_difference_in_changes_between_members_as_percent_of_their_mean_size": 13.7}}}]}